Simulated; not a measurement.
{"step": "Ti(N(CH3)2)Cl2* → Ti(N(CH3)2)Cl* + Cl*", "face": "TiN(100)", "method": "r²SCAN+rVV10 single points in two plane-wave PAW programs, our DFT code and VASP 6.6.1 (at 600 eV, mostly on its GW or hard potentials, with real-space projectors and from a rough start in RPBE), on a saddle and the minima on its two sides, as rev-vdW-DF2 made them from a learned potential's path. They share the slab of 96 atoms, the k-mesh and the smearing. Both values are without spin, so that they can be compared. rev-vdW-DF2 found no moment at the saddle, though r²SCAN may have a lower, magnetic state. The minima needn't be the lowest states of the reactants and products, and a star marks what is adsorbed. This tests the programs, and says nothing of the functional's own error.", "bonded": {"before": "Ti to 1 N and 4 Ti; N to 1 Ti; Cl to 1 Ti (×2)", "top": "Ti to 1 N and 4 Ti; N to 1 Ti; Cl to 2 Ti; Cl to 1 Ti", "after": "Ti to 1 N and 4 Ti; N to 1 Ti; Cl to 1 Ti (×2)"}, "top_above_the_minimum_before_it_eV": {"our DFT code": 0.858, "VASP": 0.857, "difference": "0.001 eV, 0.1% of their mean size"}, "top_above_the_minimum_after_it_eV": {"our DFT code": 0.287, "VASP": 0.29, "difference": "0.003 eV, 1.0% of their mean size"}, "run_times": ["r²SCAN+rVV10 single point on a slab in our DFT code, with a search for lower electronic states, 3 runs (108 atoms): 207 to 312 s each on 16 vCPUs (AMD EPYC, Intel Xeon)."]}